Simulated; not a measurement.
{"formula": "KGdTa2O7", "space_group": "P4/mmm", "property": "refractive index and optical absorption", "method": {"name": "r²SCAN by independent particles, moved to HSE06's gap, without excitons, local fields, phonons or spin–orbit coupling", "program": "dft", "known_error": "We have no test on magnets, and in our tests on 54 other crystals with direct gaps over 1.2 eV, it missed the refractive index measured below the gap by 3% on average."}, "notes": ["In a magnet one shift for all transitions is crude, and those within an ion's own shell, which colour many such crystals, are missing. r²SCAN misplaces the f levels of Gd, so the transitions from or to them are unreliable.", "The onsets share the error of HSE06's gap. In our tests on 25 oxides of early transition metals to which it gave 2 to 4 eV, HSE06 missed the measured gap, mostly an edge of absorption, by 0.4 eV on average, and was usually too wide.", "The remaining notes are on the crystal's structure and ground state.", "The gap in r²SCAN is typically 20 to 30% too narrow, by our tests.", "r²SCAN can choose the wrong magnetic order, or give one to a crystal that really has none."], "values": {"refractive_index_at_long_wavelengths": 1.94, "electronic_permittivity": 3.77, "refractive_index_at_589_nm": 1.98, "refractive_index_at_589_nm_by_polarisation": {"across c": 1.97, "along c": 2.01}, "birefringence_at_long_wavelengths": 0.046, "birefringence_at_589_nm": 0.042, "abbe_number": 35, "onset_of_direct_absorption_at_1_per_μm_eV": 4.48, "onset_above_band_gap_eV": 0.85, "onset_of_direct_absorption_at_10_per_μm_eV": 5.7, "direct_absorption_at_589_nm_per_μm": 0, "efficiency_of_an_ideal_solar_cell_0.5_μm_thick_by_direct_absorption_percent": 0.1}, "structure": {"cell": {"a": 3.839, "c": 11.045}, "sites": [["K", "1a", 0, 0, 0], ["Gd", "1b", 0, 0, 0.5], ["Ta", "2h", 0.5, 0.5, 0.2979], ["O", "1d", 0.5, 0.5, 0.5], ["O", "2h", 0.5, 0.5, 0.1359], ["O", "4i", 0, 0.5, 0.3397]], "relaxed_in": "r²SCAN", "starting_structure": "a guess, made by putting other elements into a structure that a learned potential had relaxed, and scaling its cell"}, "ground_state": {"method": "r²SCAN", "program": "dft", "energy_above_hull_meV_per_atom": 132, "magnetic_order": "antiferromagnetic"}, "notes_on_the_results": {"notes": ["Every transition is moved up by 1.03 eV, which makes the least direct gap 3.63 eV, as in HSE06. That is also its band gap.", "The transition across r²SCAN's least direct gap is weak: its Kane energy 2|p|²/m is 0.05 eV, as a mean over polarisations (0.08 across c and 0.00 along c). That is summed over the 2 transitions within about 0.03 eV of the lowest. The first transition at that point whose mean Kane energy is 1 eV or more lies 1.19 eV higher.", "Direct absorption that is under 1 per μm, but can still matter in a thick piece, begins at the least direct gap of 3.63 eV.", "Some polarisation reaches 1 per μm at 4.46 eV, and at 4.54 eV all of them do, a spread of 0.08 eV. By axis, it is first reached at 4.46 eV across c and 4.54 eV along c.", "Up to 11 eV, the mean ε₂, smoothed by 0.1 eV, has peaks of 1.9 at 6.1 eV, 6.7 at 8.2 eV and 4.5 at 10.2 eV."]}, "run_times": {"this_property": ["HSE06 single point (22 atoms, 32 k-points, spin-polarised): 51 s on 16 vCPUs (Intel Xeon).", "r²SCAN single point with independent-particle optics (22 atoms, 128 k-points, 208 bands, k·p interpolation between the k-points, spin-polarised): 98 s on 16 vCPUs (Intel Xeon).", "r²SCAN single point with independent-particle optics (22 atoms, 128 k-points, 1 k-point for the optics, 80 empty bands, spin-polarised): 20 s on 16 vCPUs (Intel Xeon).", "Together these used 45 vCPU-minutes."]}}